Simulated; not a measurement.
{"series": "Vacancies, alone or with a guest, diffusing along the coincidence interface of Si-terminated NiSi2(111) with Ta-terminated WC-type TaN(0001)", "what_changes": "the moving element", "about": "These values are gathered from the members' own records, and the series may have further members that aren't given here. A pair of members is compared in the methods that have both. The methods disagree on it if two put it in opposite orders, each by more than any stated margin, and it's otherwise too close to tell if one is within that margin. Signs are counted likewise. A percentage is null where the mean size is within the margin. Agreement between methods doesn't show that they're right.", "quantities": [{"quantity": "migration barrier in the easiest direction, in eV", "methods_and_checks": ["r²SCAN forms and saddles in the DFT code, from a learned potential's search, with the other methods as single points on those structures, scaled to their own lattices. They're at 0 K, with one defect in a small periodic cell. Each migration barrier counts from the lowest state in its own cell, so an interface that binds the mover can have a higher one than the crystal and still carry more. A migration barrier leaves out the cost of forming the defect. Antisites weren't sought beside a guest, while one of the host's own defects stands for any small group that was found with that atom less or more. Guests weren't tried inside the liner or cap. This sort missed its lab check, of activation energies along wires' interfaces. Differences between liners or caps were off by 0.39 eV, or 128% of their measured size. Real liners and caps are often amorphous, and ours are crystals. "], "members": [{"member": "the Si vacancy", "r²SCAN": 1.33, "PBEsol": 1.19, "RPBE": 1.11}, {"member": "S in place of Si, with one Si vacancy", "note": "For S in place of Si, with one Si vacancy, at the interface: at its highest point in either direction the two sides have sheared by 0.4 Å, which one defect couldn't do to a wide interface, so that barrier may depend on the cell's width.", "r²SCAN": 2.41, "PBEsol": 2.32, "RPBE": 1.98}, {"member": "the Ni vacancy", "r²SCAN": 1.62, "PBEsol": 1.37, "RPBE": 1.15}], "agreement": {"margin": 0.05, "all methods": {"on_each_member's_sign": {"agree": 3, "disagree": 0}, "on_each_pair's_order": {"agree": 2, "disagree": 0, "too_close_to_tell": 1}}, "PBEsol against r²SCAN": {"on_each_member's_sign": {"agree": 3, "disagree": 0}, "on_each_pair's_order": {"agree": 3, "disagree": 0}, "mean_difference": -0.16, "mean_absolute_difference_as_percent_of_the_mean_size": 9.0, "mean_absolute_difference_in_changes_between_members_as_percent_of_their_mean_size": 14.8}, "RPBE against r²SCAN": {"on_each_member's_sign": {"agree": 3, "disagree": 0}, "on_each_pair's_order": {"agree": 2, "disagree": 0, "too_close_to_tell": 1}, "mean_difference": -0.373, "mean_absolute_difference_as_percent_of_the_mean_size": 20.9, "mean_absolute_difference_in_changes_between_members_as_percent_of_their_mean_size": 23.1}}}, {"quantity": "segregation energy of the lowest state, in eV (negative where it's bound)", "methods_and_checks": ["r²SCAN forms and saddles in the DFT code, from a learned potential's search, with the other methods as single points on those structures, scaled to their own lattices. They're at 0 K, with one defect in a small periodic cell. Each migration barrier counts from the lowest state in its own cell, so an interface that binds the mover can have a higher one than the crystal and still carry more. A migration barrier leaves out the cost of forming the defect. Antisites weren't sought beside a guest, while one of the host's own defects stands for any small group that was found with that atom less or more. Guests weren't tried inside the liner or cap. This sort missed its lab check, of activation energies along wires' interfaces. Differences between liners or caps were off by 0.39 eV, or 128% of their measured size. Real liners and caps are often amorphous, and ours are crystals. "], "members": [{"member": "the Si vacancy", "r²SCAN": 0.18, "PBEsol": 0.04, "RPBE": -0.02}, {"member": "S in place of Si, with one Si vacancy", "note": "For S in place of Si, with one Si vacancy, at the interface: at its highest point in either direction the two sides have sheared by 0.4 Å, which one defect couldn't do to a wide interface, so that barrier may depend on the cell's width.", "r²SCAN": -1.04, "PBEsol": -1.03, "RPBE": -1.07}, {"member": "the Ni vacancy", "r²SCAN": -0.58, "PBEsol": -0.43, "RPBE": -0.46}], "agreement": {"margin": 0.05, "all methods": {"on_each_member's_sign": {"agree": 2, "disagree": 0, "too_close_to_tell": 1}, "on_each_pair's_order": {"agree": 3, "disagree": 0}}, "PBEsol against r²SCAN": {"on_each_member's_sign": {"agree": 2, "disagree": 0, "too_close_to_tell": 1}, "on_each_pair's_order": {"agree": 3, "disagree": 0}, "mean_difference": 0.00667, "mean_absolute_difference_as_percent_of_the_mean_size": 16.7, "mean_absolute_difference_in_changes_between_members_as_percent_of_their_mean_size": 23.8}, "RPBE against r²SCAN": {"on_each_member's_sign": {"agree": 2, "disagree": 0, "too_close_to_tell": 1}, "on_each_pair's_order": {"agree": 3, "disagree": 0}, "mean_difference": -0.0367, "mean_absolute_difference_as_percent_of_the_mean_size": 19.4, "mean_absolute_difference_in_changes_between_members_as_percent_of_their_mean_size": 26.2}}}, {"quantity": "migration barrier in the easiest direction less the perfect crystal's, in eV", "methods_and_checks": ["r²SCAN forms and saddles in the DFT code, from a learned potential's search, with the other methods as single points on those structures, scaled to their own lattices. They're at 0 K, with one defect in a small periodic cell. Each migration barrier counts from the lowest state in its own cell, so an interface that binds the mover can have a higher one than the crystal and still carry more. A migration barrier leaves out the cost of forming the defect. Antisites weren't sought beside a guest, while one of the host's own defects stands for any small group that was found with that atom less or more. Guests weren't tried inside the liner or cap. This sort missed its lab check, of activation energies along wires' interfaces. Differences between liners or caps were off by 0.39 eV, or 128% of their measured size. Real liners and caps are often amorphous, and ours are crystals. "], "members": [{"member": "the Si vacancy", "r²SCAN": -0.05, "PBEsol": -0.06, "RPBE": -0.09}, {"member": "S in place of Si, with one Si vacancy", "note": "For S in place of Si, with one Si vacancy, at the interface: at its highest point in either direction the two sides have sheared by 0.4 Å, which one defect couldn't do to a wide interface, so that barrier may depend on the cell's width.", "r²SCAN": 0.85, "PBEsol": 0.92, "RPBE": 0.61}, {"member": "the Ni vacancy", "r²SCAN": -0.6, "PBEsol": -0.78, "RPBE": -0.69}], "agreement": {"margin": 0.05, "all methods": {"on_each_member's_sign": {"agree": 2, "disagree": 0, "too_close_to_tell": 1}, "on_each_pair's_order": {"agree": 3, "disagree": 0}}, "PBEsol against r²SCAN": {"on_each_member's_sign": {"agree": 2, "disagree": 0, "too_close_to_tell": 1}, "on_each_pair's_order": {"agree": 3, "disagree": 0}, "mean_difference": -0.04, "mean_absolute_difference_as_percent_of_the_mean_size": 17.3, "mean_absolute_difference_in_changes_between_members_as_percent_of_their_mean_size": 17.2}, "RPBE against r²SCAN": {"on_each_member's_sign": {"agree": 2, "disagree": 0, "too_close_to_tell": 1}, "on_each_pair's_order": {"agree": 3, "disagree": 0}, "mean_difference": -0.123, "mean_absolute_difference_as_percent_of_the_mean_size": 24.7, "mean_absolute_difference_in_changes_between_members_as_percent_of_their_mean_size": 13.8}}}, {"quantity": "activation energy of that mover's dilute flux in the easiest direction less the perfect crystal's, in eV (with the segregation energy counted)", "methods_and_checks": ["r²SCAN forms and saddles in the DFT code, from a learned potential's search, with the other methods as single points on those structures, scaled to their own lattices. They're at 0 K, with one defect in a small periodic cell. Each migration barrier counts from the lowest state in its own cell, so an interface that binds the mover can have a higher one than the crystal and still carry more. A migration barrier leaves out the cost of forming the defect. Antisites weren't sought beside a guest, while one of the host's own defects stands for any small group that was found with that atom less or more. Guests weren't tried inside the liner or cap. This sort missed its lab check, of activation energies along wires' interfaces. Differences between liners or caps were off by 0.39 eV, or 128% of their measured size. Real liners and caps are often amorphous, and ours are crystals. "], "members": [{"member": "the Si vacancy", "r²SCAN": 0.13, "PBEsol": -0.02, "RPBE": -0.11}, {"member": "S in place of Si, with one Si vacancy", "note": "For S in place of Si, with one Si vacancy, at the interface: at its highest point in either direction the two sides have sheared by 0.4 Å, which one defect couldn't do to a wide interface, so that barrier may depend on the cell's width.", "r²SCAN": -0.19, "PBEsol": -0.1, "RPBE": -0.45}, {"member": "the Ni vacancy", "r²SCAN": -1.18, "PBEsol": -1.21, "RPBE": -1.15}], "agreement": {"margin": 0.05, "all methods": {"on_each_member's_sign": {"agree": 2, "disagree": 1}, "on_each_pair's_order": {"agree": 3, "disagree": 0}}, "PBEsol against r²SCAN": {"on_each_member's_sign": {"agree": 2, "disagree": 0, "too_close_to_tell": 1}, "on_each_pair's_order": {"agree": 3, "disagree": 0}, "mean_difference": -0.03, "mean_absolute_difference_as_percent_of_the_mean_size": 18.0, "mean_absolute_difference_in_changes_between_members_as_percent_of_their_mean_size": 18.3}, "RPBE against r²SCAN": {"on_each_member's_sign": {"agree": 2, "disagree": 1}, "on_each_pair's_order": {"agree": 3, "disagree": 0}, "mean_difference": -0.157, "mean_absolute_difference_as_percent_of_the_mean_size": 35.3, "mean_absolute_difference_in_changes_between_members_as_percent_of_their_mean_size": 22.1}}}]}